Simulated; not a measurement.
{"formula": "RbBa(NH2)3", "space_group": "C2/c", "property": "effective masses", "method": {"name": "r²SCAN without spin–orbit coupling or phonons, as the bare bands' conductivity masses, averaged over each edge's carriers at 300 K", "program": "The DFT code and BoltzTraP2 26.3.1", "known_error": "We have no test on bands as narrow as its holes', whose masses depend strongly on the functional, and whose real carriers often hop as small polarons, while in our tests the electrons' masses of 12 semiconductors were 8% off HSE06's."}, "notes": ["A carrier's mass is the harmonic mean over directions.", "The distance to the next band is the least at one k-point, among the states within 0.1 eV of the edge.", "Coordinates of k are in the reciprocal axes of the conventional cell.", "The remaining notes are on the crystal's structure and ground state.", "The gap in r²SCAN is typically 20 to 30% too narrow, by our tests."], "values": {"electron_mass_mₑ": 0.47, "electron_masses_by_direction_mₑ": {"at 3° from the normal to the ab plane": 0.42, "at 3° from a": 0.48, "along b": 0.53}, "electron_density_of_states_mass_mₑ": 0.47, "effective_density_of_conduction_states_at_300_K_per_cm3": 8e+18, "conduction_bottom_at": "Γ", "distance_to_the_next_conduction_band_eV": 1.79, "hole_mass_mₑ": 5.1, "hole_masses_by_direction_mₑ": {"at 3° from the normal to the ab plane": 2.2, "along b": 12, "at 3° from a": 18}, "hole_density_of_states_mass_mₑ": 6.3, "effective_density_of_valence_states_at_300_K_per_cm3": 3.9e+20, "valence_top_at": "zone-boundary point k = (0, 1, 0)", "distance_to_the_next_valence_band_eV": 0.0}, "structure": {"cell": {"a": 6.7, "b": 12.8, "c": 7.596, "beta": 112.42}, "sites": [["Rb", "4e", 0, 0.2864, 0.25], ["Ba", "4a", 0, 0, 0], ["N", "4e", 0, 0.8393, 0.25], ["N", "8f", 0.2157, 0.4064, 0.6408], ["H", "8f", 0.0828, 0.2113, 0.8574], ["H", "8f", 0.1088, 0.4673, 0.6136], ["H", "8f", 0.1327, 0.349, 0.6776]], "relaxed_in": "r²SCAN", "starting_structure": "a guess, made by putting other elements into another crystal's structure, and relaxing or resizing it with learned potentials"}, "ground_state": {"method": "r²SCAN", "program": "dft", "energy_above_hull_meV_per_atom": 2, "magnetic_order": "none"}, "run_times": {"this_property": ["r²SCAN single point with band energies, 5 runs (22 atoms, 36 k-points): from 10 s (bands at 244 k-points) to 16 s (bands at 320 k-points) on 16 vCPUs, summing to 61 s.", "BoltzTraP2, band interpolation and Boltzmann transport (22 atoms, 5 bands, 563 irreducible k-points): 6 s on 4 vCPUs (AMD EPYC).", "Together these used 17 vCPU-minutes."]}}